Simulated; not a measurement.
{"material": "P3₁21 BaZnO₂(01-12) on Cmc2₁ BaMgF₄(010)", "family": "junctions of semiconductors and insulators", "design": {"substrate": "BaMgF4", "film": "BaZnO2", "fit": 1}, "method": "One abrupt interface between two stoichiometric slabs in vacuum, at 0 K, with the film strained to the substrate. Indices are on the axes of each space group's standard setting. Each crystal was relaxed beforehand in r²SCAN+rVV10 in VASP. The learned potential PET-MAD ranked its faces and endings, and with D3 chose the arrangement, and but for magnetic metals and some other magnets set the film's thinning and inner displacements and each slab's far face, which DFT holds as they are. r²SCAN+rVV10 in our DFT code (PAW, 480 eV, dipole correction) relaxed up to 6 Å on each side of the interface, and the same atoms of each slab alone, for up to three pairs of endings. The values are those of the pair with the highest work of separation less the cost of its two cuts, which is the potential's less what the bare slabs gain in DFT. Band edges are those of the unstrained bulk crystals in HSE06, plus any spin–orbit shift from r²SCAN in VASP, lined up by the atoms' potentials in each slab's middle, and followed to the interface along any field there.", "check_against_measurements": {"summary": "The valence offsets were compared with published measurements on 103 pairs, whatever face was measured, and the conduction offsets on 40, many of them derived from measured gaps. They were 0.91 and 0.93 eV off (root mean square). Half of the valence offsets were within 0.38 eV, but 19 missed by over 1 eV, and the worst by 3.9 eV. Sorted afterwards, those with a face that is said to be made neutral by a partly filled plane, or with a warning of a field, did no better than predicting no change, and those with a gap of over 6 eV were about 1.2 eV off. The work and the dipole are unchecked. About a fifth of the library was added after this comparison: most of its magnets, ordered alloys and semimetals, every crystal of over 24 atoms, and those with Pr, Nd or a noble gas.", "properties": {"valence offset": {"bar": "missed, with a mean error in a change of 0.92 eV, against a bar of 0.35 and 1.76 for predicting no change", "least_change_taken_as_resolved": "0.95 eV"}, "conduction offset": {"bar": "missed, with a mean error in a change of 0.70 eV, against a bar of 0.35 and 1.42 for predicting no change", "least_change_taken_as_resolved": "0.95 eV"}}}, "known_limit": "Our DFT code often warns that a k-mesh, which is shifted off Γ, lacks the crystal's symmetry. For 107 bulk crystals with that warning, the HSE06 gaps were within 0.1 eV of VASP's. Its effect on the slabs is untested.", "warnings": ["Nothing tests how far the two crystals would react in time, or whether this interface could be grown. Other faces, endings or oxygen contents can give very different values."], "caution": "Some of these results are doubtful; see the notes after them.", "substrate": {"formula": "BaMgF4", "space_group": "Cmc2_1", "lattice_lengths_A": [4.108, 14.245, 5.765], "face": "(010)", "cells_in_the_ending": 1, "outer_planes_before_relaxing": "F, F at 0.4 Å, Ba at 0.7 Å, MgF at 1.6 Å", "on_the_relaxed_bare_face": "each element's outermost atom lies at a depth of 0.0 Å for F, 0.9 Å for Ba and 1.4 Å for Mg", "hse06_gap_eV": 9.46, "r2scan_rvv10_gap_without_spin_orbit_coupling_eV": 8.11, "spin_orbit_coupling_included": true, "bare_ionisation_energy_eV": 10.18, "bare_electron_affinity_eV": 0.72}, "film": {"formula": "BaZnO2", "space_group": "P3_121", "lattice_lengths_A": [5.863, 5.863, 6.701], "face": "(01-12)", "cells_in_the_ending": 1, "outer_planes_before_relaxing": "O, O at 0.3 Å, Ba₃Zn₂O at 1.2 Å, ZnO at 1.5 Å (the cut goes through a plane of O₂, and leaves it partly filled, with O)", "on_the_relaxed_bare_face": "each element's outermost atom lies at a depth of 0.0 Å for O, 0.7 Å for Ba and 1.1 Å for Zn", "note": "The lattice lengths are the unstrained crystal's, and the bare levels the strained film's.", "hse06_gap_eV": 3.98, "r2scan_rvv10_gap_without_spin_orbit_coupling_eV": 2.82, "spin_orbit_coupling_included": true, "bare_ionisation_energy_eV": 5.95, "bare_electron_affinity_eV": 1.97}, "fit": "1 cell of BaZnO₂(01-12) on 3 of BaMgF₄(010), with [2-1-10] along [001], in 71.1 Å² and 192 atoms; the film is strained by +1.3% and −1.7% in the plane and +0.4% along its normal", "values": {"valence_offset_eV": 3.88, "conduction_offset_eV": -1.6, "work_of_separation_J_per_m2": 0.88, "shortest_distance_across_A": 2.44, "interface_dipole_eV": -0.35, "alignment": "straddling (type I), with the lower conduction edge in BaZnO₂ and the higher valence edge in BaZnO₂"}, "standard_errors": {}, "definitions": {"valence_offset_eV": "The film's valence edge less the substrate's.", "conduction_offset_eV": "The film's conduction edge less the substrate's.", "work_of_separation_J_per_m2": "The energy to part the interface into two relaxed slabs, with the film still strained.", "shortest_distance_across_A": "The shortest distance between an atom of the substrate and one of the film.", "interface_dipole_eV": "How far joining raises the film's levels against the substrate's, from where a common vacuum level puts them."}, "search": ["the learned potential PET-MAD, with D3's dispersion, relaxed 32 placings, and has a work of separation of 0.97 J/m² for this one", "BaMgF₄ ends, before relaxing and in one cell of its face, in F, F at 0.4 Å, Ba at 0.7 Å, MgF at 1.6 Å", "BaZnO₂ ends, before relaxing and in one cell of its face, in O, O at 0.3 Å, Ba₃Zn₂O at 1.2 Å, ZnO at 1.5 Å (the cut goes through a plane of O₂, and leaves it partly filled, with O)", "BaZnO₂ is chiral, and the search may have laid it in either hand"], "other_endings": [], "bonding": "shortest distance across 2.44 Å (O–Ba, the film's atom first); contacts within 1.17 times their covalent radii and 0.7 Å of both atoms' shortest: O–Ba 2.8 per nm² at 2.44–2.60 Å, Ba–F 8.4 per nm² at 2.68–3.03 Å", "structure": {"cell_A": [[0.0, 5.765, 0.0], [-12.325, 0.0, 0.0], [0.0, 0.0, 53.76]], "symbols": "F F Ba Mg F F F F Mg Ba F F F F Ba Mg F F F F Mg Ba F F F F Ba Mg F F F F Mg Ba F F F F Ba Mg F F F F Mg Ba F F F F Ba Mg F F F F Mg Ba F F F F Ba Mg F F F F Mg Ba F F F F Ba Mg F F F F Mg Ba F F F F Ba Mg F F F F Mg Ba F F F F Ba Mg F F F F Mg Ba F F O O Zn O Ba Ba Zn Ba O Zn O O O O Zn O Ba Ba Zn Ba O Zn O O O O Zn O Ba Ba Zn Ba O Zn O O O O Zn O Ba Ba Zn Ba O Zn O O O O Zn O Ba Ba Zn Ba O Zn O O O O Zn O Ba Ba Zn Ba O Zn O O O O Zn O Ba Ba Zn Ba O Zn O O", "substrate_atoms": 108, "positions_from_the_learned_potential_A": [[-6.16, 4.31, 6.79], [-6.16, 1.43, 7.16], [-8.22, 2.89, 7.65], [-6.16, 5.61, 8.23], [-8.22, 5.57, 8.4], [-6.16, 3.89, 9.31], [-6.16, 0.96, 9.86], [-8.22, 2.66, 10.69], [-6.16, 2.69, 10.83], [-8.22, 5.75, 11.66], [-6.16, 4.2, 12.02], [-6.16, 1.51, 12.39], [-8.22, 4.4, 13.91], [-4.11, 1.32, 14.28], [-6.16, 2.87, 14.64], [-8.22, 5.57, 15.46], [-6.16, 5.54, 15.59], [-8.22, 3.82, 16.39], [-8.22, 0.94, 17.03], [-6.16, 2.66, 17.83], [-8.22, 2.69, 17.96], [-6.16, 5.75, 18.78], [-8.22, 4.2, 19.14], [-4.11, 1.51, 19.51], [-6.16, 4.4, 21.03], [-6.16, 1.32, 21.4], [-8.23, 2.87, 21.73], [-6.21, 5.57, 22.56], [-8.24, 5.53, 22.68], [-6.15, 3.88, 23.59], [-6.2, 0.95, 24.11], [-4.1, 2.63, 24.87], [-6.16, 2.63, 25.1], [-4.1, 5.65, 25.57], [-5.94, 4.08, 26.34], [-6.07, 1.39, 26.62], [-2.05, 4.31, 6.79], [-2.05, 1.43, 7.16], [-4.11, 2.89, 7.65], [-2.05, 5.61, 8.23], [-4.11, 5.57, 8.4], [-2.05, 3.89, 9.31], [-2.05, 0.96, 9.86], [-4.11, 2.66, 10.69], [-2.05, 2.69, 10.83], [-4.11, 5.75, 11.66], [-2.05, 4.2, 12.02], [-2.05, 1.51, 12.39], [-4.11, 4.4, 13.91], [-0.0, 1.32, 14.28], [-2.05, 2.87, 14.64], [-4.11, 5.57, 15.46], [-2.05, 5.54, 15.59], [-4.11, 3.82, 16.39], [-4.11, 0.94, 17.03], [-2.05, 2.66, 17.83], [-4.11, 2.69, 17.96], [-2.05, 5.75, 18.78], [-4.11, 4.2, 19.14], [-0.0, 1.51, 19.51], [-2.05, 4.4, 21.03], [-2.05, 1.32, 21.4], [-4.11, 2.88, 21.73], [-2.01, 5.58, 22.58], [-4.1, 5.57, 22.75], [-2.06, 3.9, 23.63], [-1.99, 0.97, 24.17], [-0.04, 2.62, 25.1], [-2.07, 2.71, 25.17], [-12.33, 0.16, 26.05], [-2.06, 4.2, 26.44], [-2.38, 1.51, 26.71], [-10.27, 4.31, 6.79], [-10.27, 1.43, 7.16], [-0.0, 2.89, 7.65], [-10.27, 5.61, 8.23], [-0.0, 5.57, 8.4], [-10.27, 3.89, 9.31], [-10.27, 0.96, 9.86], [-12.32, 2.66, 10.69], [-10.27, 2.69, 10.83], [-12.33, 5.75, 11.66], [-10.27, 4.2, 12.02], [-10.27, 1.51, 12.39], [-12.33, 4.4, 13.91], [-8.22, 1.32, 14.28], [-10.27, 2.87, 14.64], [-12.33, 5.57, 15.46], [-10.27, 5.54, 15.59], [-12.33, 3.82, 16.39], [-12.33, 0.94, 17.03], [-10.27, 2.66, 17.83], [-12.33, 2.69, 17.96], [-10.27, 5.75, 18.78], [-12.33, 4.2, 19.14], [-8.22, 1.51, 19.51], [-10.27, 4.4, 21.03], [-10.27, 1.32, 21.4], [-12.31, 2.87, 21.73], [-10.28, 5.57, 22.6], [-12.32, 5.54, 22.66], [-10.28, 3.83, 23.57], [-10.32, 0.97, 24.15], [-8.18, 2.76, 25.02], [-10.24, 2.68, 25.13], [-8.18, 5.48, 25.96], [-10.47, 4.16, 26.35], [-10.0, 1.46, 26.63], [-10.92, 4.17, 46.97], [-6.9, 1.7, 46.68], [-6.62, 0.12, 45.89], [-1.16, 5.39, 45.88], [-0.55, 2.85, 46.24], [-9.03, 2.91, 46.1], [-2.85, 0.24, 45.65], [-4.94, 2.94, 45.86], [-4.63, 5.57, 45.7], [-11.42, 5.48, 45.77], [-11.0, 1.41, 45.01], [-7.26, 4.54, 44.81], [-2.63, 1.93, 44.6], [-11.35, 4.37, 43.95], [-10.87, 2.63, 43.42], [-5.34, 2.58, 43.28], [-5.01, 5.73, 43.05], [-0.89, 0.09, 43.16], [-7.11, 3.3, 43.21], [-9.24, 5.68, 43.18], [-8.85, 2.56, 43.08], [-3.32, 2.65, 42.98], [-2.91, 4.35, 42.21], [-11.58, 1.78, 41.86], [-6.86, 4.63, 41.66], [-3.3, 1.46, 41.33], [-2.83, 5.52, 40.61], [-9.63, 5.44, 40.53], [-9.28, 2.82, 40.42], [-5.24, 2.93, 40.38], [-11.38, 0.45, 40.39], [-1.17, 2.83, 40.35], [-0.82, 5.47, 40.27], [-7.64, 5.51, 40.15], [-7.21, 1.45, 39.42], [-3.57, 4.67, 39.08], [-11.16, 1.74, 38.85], [-7.59, 4.34, 38.52], [-7.12, 2.64, 37.8], [-1.6, 2.56, 37.72], [-1.25, 5.7, 37.61], [-9.53, 0.05, 37.57], [-3.35, 3.33, 37.58], [-5.46, 5.71, 37.54], [-5.11, 2.59, 37.46], [-11.93, 2.63, 37.34], [-11.5, 4.34, 36.61], [-7.87, 1.79, 36.27], [-3.12, 4.63, 36.05], [-11.88, 1.46, 35.71], [-11.41, 5.52, 34.99], [-5.89, 5.44, 34.91], [-5.54, 2.82, 34.81], [-1.5, 2.93, 34.76], [-7.64, 0.45, 34.77], [-9.75, 2.83, 34.74], [-9.41, 5.47, 34.65], [-3.9, 5.51, 34.54], [-3.47, 1.45, 33.81], [-12.16, 4.67, 33.46], [-7.45, 1.79, 33.29], [-3.82, 4.32, 32.95], [-3.37, 2.67, 32.12], [-10.2, 2.53, 32.13], [-9.83, 5.68, 31.97], [-5.8, 0.13, 32.03], [-11.93, 3.27, 31.93], [-1.73, 5.71, 32.14], [-1.38, 2.56, 31.87], [-8.2, 2.66, 31.73], [-7.69, 4.43, 31.28], [-4.07, 1.94, 30.5], [-11.7, 4.46, 30.34], [-8.05, 1.49, 30.14], [-7.57, 5.51, 29.53], [-2.1, 5.45, 29.55], [-1.86, 2.86, 29.05], [-10.03, 2.84, 28.9], [-3.85, 0.21, 29.54], [-6.13, 2.86, 28.85], [-5.54, 5.37, 29.33], [-0.15, 0.02, 29.38], [-12.2, 1.45, 28.36], [-8.22, 4.42, 28.19]], "relaxed_positions_A": [[-6.16, 4.31, 6.79], [-6.16, 1.43, 7.16], [-8.22, 2.89, 7.65], [-6.16, 5.61, 8.23], [-8.22, 5.57, 8.4], [-6.16, 3.89, 9.31], [-6.16, 0.96, 9.86], [-8.22, 2.66, 10.69], [-6.16, 2.69, 10.83], [-8.22, 5.75, 11.66], [-6.16, 4.2, 12.02], [-6.16, 1.51, 12.39], [-8.22, 4.4, 13.91], [-4.11, 1.32, 14.28], [-6.16, 2.87, 14.64], [-8.22, 5.57, 15.46], [-6.16, 5.54, 15.59], [-8.22, 3.82, 16.39], [-8.22, 0.94, 17.03], [-6.16, 2.66, 17.83], [-8.22, 2.69, 17.96], [-6.16, 5.75, 18.78], [-8.22, 4.2, 19.14], [-4.11, 1.51, 19.51], [-6.16, 4.4, 21.03], [-6.16, 1.32, 21.4], [-8.23, 2.86, 21.77], [-6.21, 5.57, 22.56], [-8.23, 5.53, 22.66], [-6.14, 3.86, 23.56], [-6.2, 0.94, 24.11], [-4.1, 2.63, 24.84], [-6.16, 2.63, 25.09], [-4.1, 5.67, 25.59], [-5.93, 4.09, 26.32], [-6.08, 1.4, 26.62], [-2.05, 4.31, 6.79], [-2.05, 1.43, 7.16], [-4.11, 2.89, 7.65], [-2.05, 5.61, 8.23], [-4.11, 5.57, 8.4], [-2.05, 3.89, 9.31], [-2.05, 0.96, 9.86], [-4.11, 2.66, 10.69], [-2.05, 2.69, 10.83], [-4.11, 5.75, 11.66], [-2.05, 4.2, 12.02], [-2.05, 1.51, 12.39], [-4.11, 4.4, 13.91], [0.0, 1.32, 14.28], [-2.05, 2.87, 14.64], [-4.11, 5.57, 15.46], [-2.05, 5.54, 15.59], [-4.11, 3.82, 16.39], [-4.11, 0.94, 17.03], [-2.05, 2.66, 17.83], [-4.11, 2.69, 17.96], [-2.05, 5.75, 18.78], [-4.11, 4.2, 19.14], [0.0, 1.51, 19.51], [-2.05, 4.4, 21.03], [-2.05, 1.32, 21.4], [-4.11, 2.87, 21.76], [-2.0, 5.58, 22.58], [-4.1, 5.57, 22.74], [-2.06, 3.88, 23.6], [-1.99, 0.97, 24.17], [-0.04, 2.63, 25.07], [-2.07, 2.71, 25.16], [-12.33, 0.18, 26.08], [-2.06, 4.22, 26.41], [-2.39, 1.53, 26.71], [-10.27, 4.31, 6.79], [-10.27, 1.43, 7.16], [-0.0, 2.89, 7.65], [-10.27, 5.61, 8.23], [-0.0, 5.57, 8.4], [-10.27, 3.89, 9.31], [-10.27, 0.96, 9.86], [-12.32, 2.66, 10.69], [-10.27, 2.69, 10.83], [-12.33, 5.75, 11.66], [-10.27, 4.2, 12.02], [-10.27, 1.51, 12.39], [-12.33, 4.4, 13.91], [-8.22, 1.32, 14.28], [-10.27, 2.87, 14.64], [-12.33, 5.57, 15.46], [-10.27, 5.54, 15.59], [-12.33, 3.82, 16.39], [-12.33, 0.94, 17.03], [-10.27, 2.66, 17.83], [-12.33, 2.69, 17.96], [-10.27, 5.75, 18.78], [-12.33, 4.2, 19.14], [-8.22, 1.51, 19.51], [-10.27, 4.4, 21.03], [-10.27, 1.32, 21.4], [-12.31, 2.86, 21.77], [-10.28, 5.57, 22.6], [-12.32, 5.54, 22.64], [-10.28, 3.81, 23.54], [-10.32, 0.97, 24.15], [-8.18, 2.78, 24.98], [-10.24, 2.68, 25.13], [-8.18, 5.48, 25.98], [-10.48, 4.18, 26.33], [-9.98, 1.48, 26.63], [-10.93, 4.15, 46.98], [-6.91, 1.68, 46.69], [-6.62, 0.1, 45.9], [-1.17, 5.37, 45.89], [-0.55, 2.83, 46.25], [-9.03, 2.89, 46.1], [-2.85, 0.22, 45.66], [-4.95, 2.91, 45.86], [-4.63, 5.55, 45.7], [-11.42, 5.46, 45.78], [-11.0, 1.38, 45.01], [-7.26, 4.52, 44.82], [-2.63, 1.91, 44.61], [-11.35, 4.35, 43.96], [-10.87, 2.61, 43.43], [-5.34, 2.56, 43.28], [-5.01, 5.7, 43.05], [-0.89, 0.07, 43.17], [-7.12, 3.28, 43.21], [-9.25, 5.66, 43.19], [-8.86, 2.54, 43.09], [-3.33, 2.63, 42.98], [-2.91, 4.32, 42.22], [-11.59, 1.76, 41.87], [-6.87, 4.61, 41.67], [-3.3, 1.44, 41.33], [-2.83, 5.5, 40.62], [-9.64, 5.42, 40.54], [-9.29, 2.79, 40.43], [-5.24, 2.91, 40.38], [-11.39, 0.43, 40.39], [-1.17, 2.81, 40.36], [-0.82, 5.45, 40.27], [-7.64, 5.49, 40.16], [-7.21, 1.43, 39.43], [-3.58, 4.65, 39.08], [-11.16, 1.72, 38.86], [-7.59, 4.32, 38.53], [-7.13, 2.62, 37.81], [-1.6, 2.53, 37.73], [-1.25, 5.68, 37.62], [-9.53, 0.03, 37.57], [-3.36, 3.31, 37.58], [-5.47, 5.69, 37.55], [-5.12, 2.56, 37.47], [-11.94, 2.61, 37.35], [-11.51, 4.32, 36.62], [-7.87, 1.77, 36.28], [-3.13, 4.61, 36.05], [-11.89, 1.44, 35.72], [-11.42, 5.5, 35.0], [-5.9, 5.42, 34.92], [-5.55, 2.79, 34.81], [-1.5, 2.91, 34.77], [-7.65, 0.43, 34.78], [-9.76, 2.81, 34.74], [-9.41, 5.45, 34.66], [-3.9, 5.49, 34.54], [-3.47, 1.43, 33.81], [-12.17, 4.65, 33.47], [-7.46, 1.76, 33.28], [-3.83, 4.31, 32.94], [-3.37, 2.65, 32.14], [-10.19, 2.52, 32.12], [-9.82, 5.67, 32.01], [-5.8, 0.12, 32.03], [-11.94, 3.26, 31.95], [-1.73, 5.7, 32.16], [-1.38, 2.54, 31.85], [-8.19, 2.65, 31.73], [-7.7, 4.41, 31.24], [-4.07, 1.91, 30.5], [-11.69, 4.46, 30.36], [-8.05, 1.49, 30.12], [-7.58, 5.51, 29.51], [-2.08, 5.45, 29.55], [-1.87, 2.85, 29.1], [-10.04, 2.84, 28.94], [-3.85, 0.2, 29.53], [-6.13, 2.84, 28.88], [-5.54, 5.36, 29.3], [-0.14, 0.03, 29.39], [-12.21, 1.46, 28.34], [-8.21, 4.39, 28.16]], "largest_force_eV_per_A": 0.032}, "notes_on_the_results": {"warnings": ["BaZnO₂'s bare levels, and so the dipole, are those of its partly filled plane, and may be far from a real surface's. So may the line-up, where the crystals hardly bond."]}, "run_times": ["structure search with the learned potential PET-MAD and D3 (192 atoms): 427 s on 16 vCPUs (AMD EPYC).", "r²SCAN+rVV10 potentials and edges of a bulk crystal in our DFT code, 2 runs (12 atoms): 6 to 10 s each on 16 vCPUs (AMD EPYC, Intel Xeon).", "HSE06 band edges of a bulk crystal in our DFT code, 2 runs (12 atoms): 13 s each on 16 vCPUs (AMD EPYC).", "r²SCAN+rVV10 relaxation of a slab in our DFT code, 3 runs (84 to 192 atoms): 135 to 1,097 s each on 16 vCPUs (Intel Xeon).", "r²SCAN+rVV10 single point of a slab in our DFT code, 3 runs (84 to 192 atoms): 94 to 323 s each on 16 vCPUs (Intel Xeon)."]}